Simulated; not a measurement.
{"material": "Pca2₁ ZrO₂(110) on F-43m GaSb(110)", "family": "junctions of semiconductors and insulators", "design": {"substrate": "GaSb", "film": "ZrO2 Pca2_1", "fit": 1}, "method": "One abrupt interface between two stoichiometric slabs in vacuum, at 0 K, with the film strained to the substrate. Indices are on the axes of each space group's standard setting. Each crystal was relaxed beforehand in r²SCAN+rVV10 in VASP. The learned potential PET-MAD ranked its faces and endings, and with D3 chose the arrangement, and but for magnetic metals and some other magnets set the film's thinning and inner displacements and each slab's far face, which DFT holds as they are. r²SCAN+rVV10 in our DFT code (PAW, 480 eV, dipole correction) relaxed up to 6 Å on each side of the interface, and the same atoms of each slab alone, for up to three pairs of endings. The values are those of the pair with the highest work of separation less the cost of its two cuts, which is the potential's less what the bare slabs gain in DFT. Band edges are those of the unstrained bulk crystals in HSE06, plus any spin–orbit shift from r²SCAN in VASP, lined up by the atoms' potentials in each slab's middle, and followed to the interface along any field there.", "check_against_measurements": {"summary": "The valence offsets were compared with published measurements on 103 pairs, whatever face was measured, and the conduction offsets on 40, many of them derived from measured gaps. They were 0.91 and 0.93 eV off (root mean square). Half of the valence offsets were within 0.38 eV, but 19 missed by over 1 eV, and the worst by 3.9 eV. Sorted afterwards, those with a face that is said to be made neutral by a partly filled plane, or with a warning of a field, did no better than predicting no change, and those with a gap of over 6 eV were about 1.2 eV off. The work and the dipole are unchecked. About a fifth of the library was added after this comparison: most of its magnets, ordered alloys and semimetals, every crystal of over 24 atoms, and those with Pr, Nd or a noble gas.", "properties": {"valence offset": {"bar": "missed, with a mean error in a change of 0.92 eV, against a bar of 0.35 and 1.76 for predicting no change", "least_change_taken_as_resolved": "0.95 eV"}, "conduction offset": {"bar": "missed, with a mean error in a change of 0.70 eV, against a bar of 0.35 and 1.42 for predicting no change", "least_change_taken_as_resolved": "0.95 eV"}}}, "known_limit": "Our DFT code often warns that a k-mesh, which is shifted off Γ, lacks the crystal's symmetry. For 107 bulk crystals with that warning, the HSE06 gaps were within 0.1 eV of VASP's. Its effect on the slabs is untested.", "warnings": ["Nothing tests how far the two crystals would react in time, or whether this interface could be grown. Other faces, endings or oxygen contents can give very different values."], "caution": "Some of these results are doubtful; see the notes after them.", "substrate": {"formula": "GaSb", "space_group": "F-43m", "lattice_lengths_A": [6.11, 6.11, 6.11], "face": "(110)", "cells_in_the_ending": 1, "outer_planes_before_relaxing": "GaSb, GaSb at 2.2 Å", "on_the_relaxed_bare_face": "each element's outermost atom lies at a depth of 0.0 Å for Sb and 0.8 Å for Ga", "hse06_gap_eV": 0.61, "r2scan_rvv10_gap_without_spin_orbit_coupling_eV": 0.49, "spin_orbit_coupling_included": true, "bare_ionisation_energy_eV": 4.57, "bare_electron_affinity_eV": 3.95}, "film": {"formula": "ZrO2", "space_group": "Pca2_1", "lattice_lengths_A": [5.272, 5.064, 5.085], "face": "(110)", "cells_in_the_ending": 1, "outer_planes_before_relaxing": "ZrO₃, Zr at 0.4 Å, O at 0.9 Å, O at 1.3 Å", "on_the_relaxed_bare_face": "each element's outermost atom lies at a depth of 0.0 Å for O and 0.5 Å for Zr", "note": "The lattice lengths are the unstrained crystal's, and the bare levels the strained film's.", "hse06_gap_eV": 5.5, "r2scan_rvv10_gap_without_spin_orbit_coupling_eV": 4.39, "spin_orbit_coupling_included": true, "bare_ionisation_energy_eV": 7.12, "bare_electron_affinity_eV": 1.62}, "fit": "2 cells of ZrO₂(110) on 3 of GaSb(110), with [1-10] along [1-1-2], in 79.2 Å² and 186 atoms; the film is strained by +4.0% and +2.4% in the plane and −1.8% along its normal", "values": {"valence_offset_eV": -4.23, "conduction_offset_eV": 0.65, "work_of_separation_J_per_m2": 0.69, "shortest_distance_across_A": 1.87, "interface_dipole_eV": -1.68, "alignment": "straddling (type I), with the lower conduction edge in GaSb and the higher valence edge in GaSb"}, "standard_errors": {}, "definitions": {"valence_offset_eV": "The film's valence edge less the substrate's.", "conduction_offset_eV": "The film's conduction edge less the substrate's.", "work_of_separation_J_per_m2": "The energy to part the interface into two relaxed slabs, with the film still strained.", "shortest_distance_across_A": "The shortest distance between an atom of the substrate and one of the film.", "interface_dipole_eV": "How far joining raises the film's levels against the substrate's, from where a common vacuum level puts them."}, "search": ["the learned potential PET-MAD, with D3's dispersion, relaxed 64 placings of 2 pairs of endings, and has a work of separation of 0.78 J/m² for this one", "GaSb ends, before relaxing and in one cell of its face, in GaSb, GaSb at 2.2 Å", "ZrO₂ ends, before relaxing and in one cell of its face, in ZrO₃, Zr at 0.4 Å, O at 0.9 Å, O at 1.3 Å"], "other_endings": ["in the same DFT with ZrO₂ ending in O, Zr₂O at 0.6 Å, O₂ at 0.9 Å, ZrO₃ at 2.4 Å, which ranks 0.18 J/m² behind: valence offset −3.81 eV, conduction offset +1.07 eV, dipole −0.69 eV and work of separation 0.65 J/m², with a bare ionisation energy of 7.69 eV for ZrO₂ and O–Ga nearest across (its joined cell's furthest atom, of O, moved 1.60 Å; less sure, for a rearranged joined cell and the start of a reaction or of mixing)"], "bonding": "shortest distance across 1.87 Å (O–Ga, the film's atom first); contacts within 1.17 times their covalent radii and 0.7 Å of both atoms' shortest: O–Ga 2.5 per nm² at 1.87–1.97 Å, Zr–Sb 2.5 per nm² at 3.00–3.04 Å", "structure": {"cell_A": [[4.32, 6.11, 0.0], [-8.64, 6.11, 0.0], [0.0, 0.0, 56.0]], "symbols": "Ga Sb Ga Sb Ga Sb Ga Sb Ga Sb Ga Sb Ga Sb Ga Sb Ga Sb Ga Sb Ga Sb Ga Sb Ga Sb Ga Sb Ga Sb Ga Sb Ga Sb Ga Sb Ga Sb Ga Sb Ga Sb Ga Sb Ga Sb Ga Sb Ga Sb Ga Sb Ga Sb Ga Sb Ga Sb Ga Sb Ga Sb Ga Sb Ga Sb O O O Zr Zr O O Zr Zr O O O O O O Zr Zr O O Zr Zr O O O O O O Zr Zr O O Zr Zr O O O O O O Zr Zr O O Zr Zr O O O O O O Zr Zr O O Zr Zr O O O O O O Zr Zr O O Zr Zr O O O O O O Zr Zr O O Zr Zr O O O O O O Zr Zr O O Zr Zr O O O O O O Zr Zr O O Zr Zr O O O O O O Zr Zr O O Zr Zr O O O", "substrate_atoms": 66, "positions_from_the_learned_potential_A": [[-0.01, 6.57, 8.33], [-2.17, 7.85, 7.55], [-2.16, 9.14, 9.89], [-4.32, 4.57, 10.02], [-4.32, 6.12, 12.16], [-2.16, 7.66, 12.13], [-2.16, 9.16, 14.31], [-4.32, 10.69, 14.31], [-4.32, 6.11, 16.47], [-2.16, 7.64, 16.47], [-2.16, 9.16, 18.63], [-4.32, 10.69, 18.63], [-4.32, 6.11, 20.79], [-2.16, 7.64, 20.79], [-2.16, 9.16, 22.95], [-4.32, 10.69, 22.95], [-4.35, 6.09, 25.11], [-2.17, 7.59, 25.09], [-2.22, 9.05, 27.3], [-4.35, 10.62, 27.19], [-4.5, 5.98, 29.21], [-2.41, 7.6, 29.49], [-4.33, 6.57, 8.33], [-6.49, 7.85, 7.55], [-6.48, 9.14, 9.89], [-4.32, 10.68, 10.02], [0.0, 0.01, 12.16], [-6.48, 7.66, 12.13], [-6.48, 9.16, 14.31], [0.0, 4.58, 14.31], [0.0, 0.0, 16.47], [-6.48, 7.64, 16.47], [2.16, 3.05, 18.63], [0.0, 4.58, 18.63], [0.0, 0.0, 20.79], [-6.48, 7.64, 20.79], [-6.48, 9.16, 22.95], [0.0, 4.58, 22.95], [0.01, 0.01, 25.09], [-6.49, 7.66, 25.09], [2.05, 3.07, 27.26], [0.05, 4.78, 27.5], [0.1, 0.4, 28.84], [-6.39, 7.78, 29.47], [-0.01, 0.46, 8.33], [-2.17, 1.74, 7.55], [-2.16, 3.03, 9.89], [0.0, 4.57, 10.02], [0.0, 6.12, 12.16], [-2.16, 1.55, 12.13], [-2.16, 3.05, 14.31], [-4.32, 4.58, 14.31], [0.0, 6.11, 16.47], [2.16, 7.64, 16.47], [-2.16, 3.05, 18.63], [-4.32, 4.58, 18.63], [0.0, 6.11, 20.79], [2.16, 7.64, 20.79], [-2.16, 3.05, 22.95], [-4.32, 4.58, 22.95], [0.03, 6.09, 25.2], [-2.14, 1.56, 25.12], [-2.03, 3.18, 27.25], [-4.36, 4.43, 27.14], [0.02, 6.71, 29.8], [-1.99, 1.8, 29.48], [0.33, 6.15, 48.45], [0.55, 2.31, 48.44], [2.54, 4.41, 48.19], [0.27, 8.13, 47.97], [-1.84, 5.41, 47.95], [-2.22, 3.11, 47.93], [3.32, 6.52, 47.12], [1.46, 5.32, 46.72], [-0.58, 2.38, 46.74], [-0.58, 4.65, 46.42], [0.73, 7.36, 46.23], [1.51, 3.02, 46.24], [-1.85, 2.9, 44.92], [2.44, 5.32, 44.89], [0.23, 1.22, 44.7], [-1.9, 5.04, 44.59], [0.29, 8.29, 44.44], [-0.24, 6.13, 44.05], [1.03, 3.35, 43.54], [-0.77, 2.14, 43.08], [1.47, 5.28, 42.97], [1.49, 7.61, 42.86], [-1.62, 4.15, 42.72], [3.54, 5.94, 42.69], [0.22, 5.83, 41.32], [0.19, 2.13, 41.29], [2.28, 4.15, 41.15], [0.16, 8.0, 41.04], [-1.95, 5.05, 40.92], [-2.49, 2.94, 40.47], [3.11, 6.29, 39.96], [1.3, 5.07, 39.5], [-0.78, 2.1, 39.38], [-0.75, 4.43, 39.28], [0.45, 7.08, 39.13], [1.3, 2.76, 39.11], [-2.02, 2.65, 37.73], [2.26, 5.06, 37.71], [0.03, 0.97, 37.56], [-2.09, 4.82, 37.46], [0.12, 7.99, 37.34], [-0.42, 5.88, 36.88], [0.86, 3.09, 36.39], [-0.98, 1.85, 35.98], [1.29, 5.03, 35.87], [1.31, 7.35, 35.73], [-1.81, 3.87, 35.54], [3.37, 5.73, 35.53], [0.04, 5.58, 34.17], [-0.05, 1.85, 34.19], [2.11, 3.94, 34.09], [-0.14, 7.67, 33.81], [-2.31, 4.73, 33.86], [-2.76, 2.53, 33.3], [2.89, 5.95, 32.58], [0.93, 4.73, 32.5], [-0.98, 1.97, 32.41], [-1.1, 4.11, 32.36], [0.24, 6.43, 31.65], [1.01, 2.69, 32.06], [-3.99, 9.21, 48.45], [-3.77, 5.36, 48.44], [-1.78, 7.46, 48.19], [-4.05, 11.19, 47.97], [-6.16, 8.46, 47.95], [-6.54, 6.17, 47.93], [-1.0, 9.57, 47.12], [-2.86, 8.37, 46.72], [-4.9, 5.44, 46.74], [-4.9, 7.71, 46.42], [-3.59, 10.41, 46.23], [-2.81, 6.08, 46.24], [-6.17, 5.96, 44.92], [-1.88, 8.37, 44.89], [-4.09, 4.28, 44.7], [-6.22, 8.1, 44.59], [-4.03, 11.34, 44.44], [-4.56, 9.18, 44.05], [-3.29, 6.41, 43.54], [-5.09, 5.2, 43.08], [-2.85, 8.33, 42.97], [-2.83, 10.67, 42.86], [-5.94, 7.2, 42.72], [-0.78, 8.99, 42.69], [-4.1, 8.89, 41.32], [-4.13, 5.18, 41.29], [-2.04, 7.2, 41.15], [-4.16, 11.06, 41.04], [-6.27, 8.11, 40.92], [-6.81, 6.0, 40.47], [-1.21, 9.34, 39.96], [-3.02, 8.13, 39.5], [-5.1, 5.15, 39.38], [-5.07, 7.49, 39.28], [-3.87, 10.14, 39.13], [-3.02, 5.81, 39.11], [-6.34, 5.71, 37.73], [-2.06, 8.12, 37.71], [-4.29, 4.03, 37.56], [-6.41, 7.88, 37.46], [-4.2, 11.04, 37.34], [-4.74, 8.93, 36.88], [-3.4, 6.11, 36.25], [-5.3, 4.98, 35.93], [-3.08, 8.1, 35.83], [-2.97, 10.44, 35.7], [-6.0, 6.97, 35.53], [-1.02, 8.63, 35.44], [-4.28, 8.78, 34.13], [-4.42, 4.79, 33.99], [-2.33, 6.84, 33.79], [-4.48, 10.93, 33.8], [-6.41, 7.9, 33.71], [-7.18, 6.0, 33.35], [-1.28, 8.87, 32.61], [-3.27, 8.13, 32.37], [-5.75, 4.83, 32.31], [-5.06, 7.07, 32.37], [-3.47, 10.09, 32.06], [-4.79, 4.86, 30.66]], "relaxed_positions_A": [[-0.01, 6.57, 8.33], [-2.17, 7.85, 7.55], [-2.16, 9.14, 9.89], [-4.32, 4.57, 10.02], [-4.32, 6.12, 12.16], [-2.16, 7.66, 12.13], [-2.16, 9.16, 14.31], [-4.32, 10.69, 14.31], [-4.32, 6.11, 16.47], [-2.16, 7.64, 16.47], [-2.16, 9.16, 18.63], [-4.32, 10.69, 18.63], [-4.32, 6.11, 20.79], [-2.16, 7.64, 20.79], [-2.16, 9.16, 22.95], [-4.32, 10.69, 22.95], [-4.35, 6.09, 25.09], [-2.17, 7.57, 25.09], [-2.22, 9.05, 27.26], [-4.35, 10.6, 27.19], [-4.49, 5.99, 29.15], [-2.41, 7.62, 29.49], [-4.33, 6.57, 8.33], [-6.49, 7.85, 7.55], [-6.48, 9.14, 9.89], [-4.32, 10.68, 10.02], [0.0, 0.01, 12.16], [-6.48, 7.66, 12.13], [-6.48, 9.16, 14.31], [0.0, 4.58, 14.31], [0.0, 0.0, 16.47], [-6.48, 7.64, 16.47], [2.16, 3.05, 18.63], [0.0, 4.58, 18.63], [0.0, 0.0, 20.79], [-6.48, 7.64, 20.79], [-6.48, 9.16, 22.95], [0.0, 4.58, 22.95], [0.01, 0.0, 25.08], [-6.49, 7.65, 25.09], [2.03, 3.07, 27.23], [0.05, 4.79, 27.54], [0.13, 0.35, 28.86], [-6.38, 7.8, 29.45], [-0.01, 0.46, 8.33], [-2.17, 1.74, 7.55], [-2.16, 3.03, 9.89], [0.0, 4.57, 10.02], [0.0, 6.12, 12.16], [-2.16, 1.55, 12.13], [-2.16, 3.05, 14.31], [-4.32, 4.58, 14.31], [0.0, 6.11, 16.47], [2.16, 7.64, 16.47], [-2.16, 3.05, 18.63], [-4.32, 4.58, 18.63], [0.0, 6.11, 20.79], [2.16, 7.64, 20.79], [-2.16, 3.05, 22.95], [-4.32, 4.58, 22.95], [0.03, 6.1, 25.19], [-2.12, 1.56, 25.13], [-2.03, 3.19, 27.22], [-4.35, 4.42, 27.13], [0.02, 6.73, 29.8], [-1.97, 1.8, 29.49], [0.33, 6.17, 48.42], [0.56, 2.32, 48.42], [2.55, 4.42, 48.17], [0.28, 8.15, 47.95], [-1.83, 5.42, 47.93], [-2.22, 3.13, 47.91], [3.33, 6.53, 47.1], [1.46, 5.33, 46.7], [-0.58, 2.39, 46.72], [-0.58, 4.66, 46.4], [0.74, 7.37, 46.21], [1.52, 3.03, 46.22], [-1.84, 2.92, 44.9], [2.45, 5.33, 44.87], [0.24, 1.23, 44.68], [-1.9, 5.05, 44.57], [0.3, 8.3, 44.42], [-0.23, 6.14, 44.03], [1.04, 3.36, 43.52], [-0.77, 2.15, 43.06], [1.48, 5.29, 42.95], [1.5, 7.62, 42.84], [-1.62, 4.16, 42.7], [3.55, 5.95, 42.67], [0.23, 5.84, 41.3], [0.2, 2.14, 41.27], [2.29, 4.16, 41.13], [0.16, 8.01, 41.02], [-1.95, 5.06, 40.9], [-2.49, 2.96, 40.45], [3.11, 6.3, 39.94], [1.3, 5.09, 39.48], [-0.77, 2.11, 39.36], [-0.75, 4.45, 39.26], [0.46, 7.09, 39.11], [1.3, 2.77, 39.08], [-2.02, 2.66, 37.71], [2.27, 5.07, 37.69], [0.04, 0.98, 37.54], [-2.08, 4.84, 37.44], [0.12, 8.0, 37.32], [-0.41, 5.89, 36.86], [0.87, 3.11, 36.38], [-0.98, 1.86, 35.95], [1.3, 5.05, 35.83], [1.34, 7.34, 35.74], [-1.81, 3.89, 35.54], [3.38, 5.72, 35.52], [0.03, 5.6, 34.17], [-0.07, 1.84, 34.18], [2.09, 3.97, 34.07], [-0.15, 7.68, 33.68], [-2.32, 4.75, 33.85], [-2.76, 2.57, 33.3], [2.86, 5.98, 32.56], [0.93, 4.78, 32.48], [-0.99, 2.03, 32.36], [-1.11, 4.16, 32.34], [0.19, 6.54, 31.75], [0.99, 2.72, 32.07], [-3.99, 9.22, 48.42], [-3.76, 5.38, 48.42], [-1.77, 7.48, 48.17], [-4.04, 11.2, 47.95], [-6.15, 8.47, 47.93], [-6.54, 6.18, 47.91], [-0.99, 9.58, 47.1], [-2.86, 8.38, 46.7], [-4.9, 5.45, 46.72], [-4.9, 7.72, 46.4], [-3.58, 10.43, 46.21], [-2.8, 6.09, 46.22], [-6.16, 5.97, 44.9], [-1.88, 8.38, 44.87], [-4.08, 4.29, 44.68], [-6.22, 8.11, 44.57], [-4.02, 11.35, 44.42], [-4.55, 9.19, 44.03], [-3.28, 6.42, 43.52], [-5.09, 5.21, 43.06], [-2.85, 8.34, 42.95], [-2.82, 10.68, 42.84], [-5.94, 7.22, 42.7], [-0.77, 9.0, 42.67], [-4.09, 8.9, 41.3], [-4.12, 5.2, 41.27], [-2.03, 7.22, 41.13], [-4.16, 11.07, 41.02], [-6.27, 8.12, 40.9], [-6.81, 6.01, 40.45], [-1.21, 9.35, 39.94], [-3.02, 8.14, 39.48], [-5.09, 5.17, 39.36], [-5.07, 7.5, 39.26], [-3.86, 10.15, 39.11], [-3.02, 5.83, 39.08], [-6.34, 5.72, 37.71], [-2.05, 8.13, 37.69], [-4.28, 4.04, 37.54], [-6.4, 7.89, 37.44], [-4.2, 11.05, 37.32], [-4.73, 8.94, 36.86], [-3.38, 6.12, 36.23], [-5.29, 5.0, 35.88], [-3.06, 8.12, 35.76], [-2.95, 10.43, 35.71], [-6.0, 6.98, 35.53], [-1.0, 8.62, 35.42], [-4.29, 8.82, 34.12], [-4.43, 4.82, 33.97], [-2.35, 6.87, 33.75], [-4.49, 10.96, 33.74], [-6.43, 7.92, 33.69], [-7.19, 6.02, 33.35], [-1.32, 8.92, 32.6], [-3.28, 8.16, 32.31], [-5.75, 4.88, 32.26], [-5.08, 7.1, 32.39], [-3.5, 10.13, 32.02], [-4.75, 4.91, 30.66]], "largest_force_eV_per_A": 0.06}, "notes_on_the_results": {"warnings": ["The joined cell has rearranged, moving an atom of O in ZrO₂ by 2.1 Å, and another search could end elsewhere.", "The crystals have begun to react or mix, and the values include that. These atoms have lost at least half of their shortest bonds to their own crystal, and are bonded to the other: 1 O of ZrO₂ (from Zr to Ga)."]}, "run_times": ["structure search with the learned potential PET-MAD and D3 (186 atoms): 649 s on 16 vCPUs (AMD EPYC).", "r²SCAN+rVV10 potentials and edges of a bulk crystal in our DFT code, 2 runs (2 to 12 atoms): 4 to 8 s each on 16 vCPUs (AMD EPYC, Intel Xeon).", "HSE06 band edges of a bulk crystal in our DFT code, 2 runs (2 to 12 atoms): 8 s each on 16 vCPUs (AMD EPYC).", "r²SCAN+rVV10 relaxation of a slab in our DFT code, 5 runs (66 to 186 atoms): 78 to 1,442 s each on 16 vCPUs (Intel Xeon).", "r²SCAN+rVV10 single point of a slab in our DFT code, 5 runs (66 to 186 atoms): 71 to 359 s each on 16 vCPUs (Intel Xeon)."]}